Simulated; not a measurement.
{"property": "nucleation of a metal on a surface: a small cluster, flat against heaped", "metal": "Al", "atoms": 2, "substrate": "monolayer MoSe₂", "series": ["Al clusters on monolayer MoSe₂, by the number of atoms", "Clusters of 2 atoms on monolayer MoSe₂, by the metal", "Clusters of 2 Al atoms, by the substrate"], "slab": "It's one free-standing layer. Its cell has 48 atoms.", "method": "Plane-wave PAW DFT, with a dipole correction, a 2×2 k-mesh and 0.03 eV of Gaussian smearing, from which the energies are extrapolated to none. r²SCAN+rVV10 (cutoff 450 eV) chose the structures. PBEsol (420 eV) and rev-vdW-DF2 (420 eV) relaxed those again wherever they give a value, with no wider search. Each of these has its own lattice constant. HSE06+D3(BJ) (420 eV) gives single points on r²SCAN+rVV10's structures. In the DFT code each final energy had a search for lower electronic states with collinear spins, which doesn't try every magnetic order. There is no spin–orbit, zero-point or thermal term, and no vibrations were calculated. The free atom is in each method's lowest state, which needn't be the real atom's.", "search": "The learned potentials PET-MAD-S v1.6.0 and PET-OMat-S v1.0.0 (with D3) and a third one relaxed 350 random, grown and altered starts, and any that split or came within 4.3 Å of its periodic image was dropped. r²SCAN+rVV10 at 450 eV on a 1×1 k-mesh shifted off Γ began to relax 9 of their low structures, and went on with 6, of which 2 had the full settings. A potential also chose some of the relaxations' steps, but every structure here ends on DFT's own forces (at most 0.06 eV/Å, or 0.08 in the other relaxed methods).", "definitions": "A cluster is heaped if an atom sits on top of others, or stands over 1.2 Å above one and clearly further from the slab, so an upright one counts. Any other is called flat, and can be tilted, puckered or even three-dimensional. Either may be a saddle. One under which a bond of the slab has parted counts apart, as reacted. Reactions, alloying and defects weren't searched for. But for their difference, the energies are of the lower of flat and heaped, and a positive binding is a gain.", "known_errors": "This method missed our own marks against measurements. In r²SCAN+rVV10, dimers' binding on metals had a median error of 47% (0.09 eV; always guessing the measured median gives 34%), too strong in 6 of 14, with the right sign in 10 of 11 changes over 0.1 eV. Lone atoms' binding, nearly all on metals, had a median error of 26% (0.53 eV; always guessing the measured median gives 15%), too strong in 21 of 26, with the right sign in 48 of 62 changes over 0.1 eV. Whether the flat cluster of six is the lower gave the observed wetting in 50 of 59 pairs, and wrongly said 'wets' in 9 and 'does not wet' in 0, while guessing that metals alone are wetted gets 50. No nitride, silica or passivated face was among these. A search of twice the effort from another seed, on 25 random pairs of this sort, ended over 0.1 eV lower for 8 of 129 structures and as much higher for 1 (by at most 1.2 eV, or 11% of that one's binding against free atoms). It found 6 forms that the first hadn't, and missed 3. With a denser mesh (and a metal one layer thicker) or a wider sheet, the binding per atom of 12 clusters of four against free atoms moved by at most 0.09 eV (2%). Heaped less flat moved by at most 0.11 eV (10% of its mean size), but for one case whose new search missed the lowest heap, by 2.0 eV.", "energies_eV": {"binding per atom, against lone adatoms": {"r²SCAN+rVV10": 0.19, "PBEsol": 0.25, "rev-vdW-DF2": 0.19, "HSE06+D3(BJ)": 0.03}, "binding of the last atom, against a lone adatom": {"r²SCAN+rVV10": 0.38, "PBEsol": 0.5, "rev-vdW-DF2": 0.38, "HSE06+D3(BJ)": 0.06}, "energy per atom over the bulk metal": {"r²SCAN+rVV10": 2.16, "PBEsol": 2.01, "rev-vdW-DF2": 1.79}, "binding per atom, against free atoms": {"r²SCAN+rVV10": 1.58, "PBEsol": 1.8, "rev-vdW-DF2": 1.56, "HSE06+D3(BJ)": 1.69}}, "agreement_on_the_sign": {"binding per atom, against lone adatoms": "too close to tell, as a value is within 0.04 eV of zero"}, "forms_not_found": {"heaped": "Of the heaped structures that r²SCAN+rVV10 followed, 2 became flat."}, "structures_in_r²SCAN+rVV10": {"surface_cell_ang": [[13.22, 0.0], [6.61, 11.44]], "flat": {"shape": "a line", "raised_atoms": 0, "distances_between_neighbours_ang": [2.73], "each_atom's_nearest_in_the_slab_ang": ["Se 2.61, Se 2.68", "Se 2.66, Se 2.66"], "heights_over_the_clean_slab's_highest_atom_but_H_ang": [2.02, 2.04], "largest_move_of_a_slab_atom_but_H_ang": 0.08, "bader_charge_e": 1.28, "atoms'_Hirshfeld_moments_muB": [0.0, 0.0], "moment_of_the_cell_muB": 0.0, "highest_filled_and_lowest_empty_level_on_the_mesh_from_the_vacuum_eV": [-4.03, -3.76], "binding_within_the_cluster_lifted_off_and_frozen_eV": 1.63, "binding_of_that_frozen_cluster_to_the_slab_eV": 1.53, "distance_to_its_periodic_image_ang": 10.5, "atoms_from_its_middle_ang": ["Al 0.67 1.19 -0.01", "Al -0.67 -1.19 0.01"], "nearest_slab_atoms_ang": ["Se -0.66 2.25 -2.00", "Se -2.30 -0.59 -1.99", "Se 1.03 -0.62 -1.95", "Se 2.69 2.27 -2.03", "Se -0.64 -3.49 -2.04"]}}, "states_in_HSE06+D3(BJ)": {"flat": {"moment_of_the_cell_muB": 0.0, "highest_filled_and_lowest_empty_level_on_the_mesh_from_the_vacuum_eV": [-4.08, -3.53]}, "clean slab": {"band_edges_from_the_vacuum_on_a_3x3_mesh_through_Gamma_eV": [-5.72, -3.81]}}, "lone_adatom": {"binding_against_the_free_atom_eV": {"r²SCAN+rVV10": 1.39, "PBEsol": 1.55, "rev-vdW-DF2": 1.36, "HSE06+D3(BJ)": 1.66}, "in_r²SCAN+rVV10": {"each_atom's_nearest_in_the_slab_ang": ["Se 2.60, Se 2.68, Se 2.69"], "heights_over_the_clean_slab's_highest_atom_but_H_ang": [1.8], "largest_move_of_a_slab_atom_but_H_ang": 0.13, "bader_charge_e": 0.93, "atoms'_Hirshfeld_moments_muB": [0.0], "moment_of_the_cell_muB": 1.0, "highest_filled_and_lowest_empty_level_on_the_mesh_from_the_vacuum_eV": [-3.98, -3.74]}}, "free_atom's_unpaired_electrons": {"r²SCAN+rVV10": 1.0, "PBEsol": 1.0, "rev-vdW-DF2": 1.0, "HSE06+D3(BJ)": 1.0}, "bulk_metal_cohesive_energy_eV": {"r²SCAN+rVV10": 3.74, "PBEsol": 3.81, "rev-vdW-DF2": 3.35}, "clean_slab_in_r²SCAN+rVV10": {"band_edges_from_the_vacuum_on_a_3x3_mesh_through_Gamma_eV": [-5.58, -4.01]}, "run_times": ["relaxations with a learned potential, and not DFT, 4 runs (49 to 50 atoms): 1 to 8 s each on one shared H100.", "search for a cluster's structures on the learned potential PET-MAD-S v1.6.0, 2 runs (49 to 50 atoms): 98 to 168 s each on 8 vCPUs (AMD EPYC).", "search for a cluster's structures on the learned potential PET-OMat-S v1.0.0, 2 runs (49 to 50 atoms): 78 to 102 s each on 8 vCPUs (AMD EPYC, Intel Xeon).", "r²SCAN+rVV10 points of a first look at a cluster, in the DFT code, 3 runs (49 to 50 atoms): 96 to 258 s each on 8 vCPUs (AMD EPYC, AMD EPYC 9755).", "r²SCAN+rVV10 points of a first look at a cluster (first steps chosen on PET-MAD-S v1.6.0, corrected to them), in the DFT code, 4 runs (49 to 50 atoms): 127 to 522 s each on 8 vCPUs (AMD EPYC, Intel Xeon).", "r²SCAN+rVV10 points of a first look at a cluster (first steps chosen on PET-OMat-S v1.0.0, corrected to them), in the DFT code, 6 runs (49 to 50 atoms): 117 to 661 s each on 8 vCPUs (AMD EPYC, Intel Xeon).", "r²SCAN+rVV10 points that relax a cluster (first steps chosen on PET-OMat-S v1.0.0, corrected to them), in the DFT code, 4 runs (49 to 50 atoms): 261 to 1,432 s each on 8 vCPUs (AMD EPYC, Intel Xeon).", "r²SCAN+rVV10 points that relax a cluster (first steps chosen on PET-MAD-S v1.6.0, corrected to them), in the DFT code, 3 runs (49 to 50 atoms): 62 to 619 s each on 8 vCPUs (AMD EPYC, Intel Xeon).", "r²SCAN+rVV10 points that relax a cluster, in the DFT code, 2 runs (49 to 50 atoms): 249 to 346 s each on 8 vCPUs (Intel Xeon).", "r²SCAN+rVV10 points that relax a cluster, with the search for lower states (first steps chosen on PET-MAD-S v1.6.0, corrected to them), in the DFT code (50 atoms): 676 s on 16 vCPUs (AMD EPYC).", "r²SCAN+rVV10 points that relax a cluster, with the search for lower states (first steps chosen on PET-OMat-S v1.0.0, corrected to them), in the DFT code, 2 runs (49 to 50 atoms): 339 to 510 s each on 16 vCPUs (AMD EPYC).", "PBEsol points that relax a cluster, with the search for lower states (first steps chosen on PET-MAD-S v1.6.0, corrected to them), in the DFT code (50 atoms): 325 s on 16 vCPUs (AMD EPYC).", "rev-vdW-DF2 points that relax a cluster, with the search for lower states (first steps chosen on PET-MAD-S v1.6.0, corrected to them), in the DFT code (50 atoms): 377 s on 16 vCPUs (Intel Xeon).", "HSE06+D3(BJ) single point of a cluster on its slab, with the search for lower states, in the DFT code, 2 runs (49 to 50 atoms): 53 to 78 s each on one H100.", "r²SCAN+rVV10 single points of a cluster lifted off its slab, with the search for lower states, in the DFT code (2 atoms): 126 s on 8 vCPUs (AMD EPYC).", "r²SCAN+rVV10 scan of a sheet's lattice constant in the DFT code (3 atoms): 17 s on 8 vCPUs (AMD EPYC).", "r²SCAN+rVV10 relaxation of a clean slab (48 atoms): 261 s on 16 vCPUs (AMD EPYC).", "test of whether clusters break a slab's bonds, on the learned potential PET-MAD-S v1.6.0 (52 atoms): 51 s on 4 vCPUs (Intel Xeon).", "test of whether clusters break a slab's bonds, on the learned potential PET-OMat-S v1.0.0 (52 atoms): 81 s on 4 vCPUs (Intel Xeon).", "drawing of a cluster's random starts, 14 runs (49 to 54 atoms): 2 to 5 s each on 4 vCPUs (AMD EPYC, Intel Xeon).", "PBEsol scan of a sheet's lattice constant in the DFT code (3 atoms): 14 s on 8 vCPUs (AMD EPYC).", "PBEsol relaxation of a clean slab, 2 runs (48 atoms): 10 to 59 s each on 16 vCPUs (AMD EPYC).", "PBEsol points that relax a cluster, with the search for lower states (first steps chosen on PET-OMat-S v1.0.0, corrected to them), in the DFT code (49 atoms): 357 s on 16 vCPUs (Intel Xeon).", "rev-vdW-DF2 scan of a sheet's lattice constant in the DFT code (3 atoms): 22 s on 8 vCPUs (AMD EPYC).", "rev-vdW-DF2 relaxation of a clean slab, 2 runs (48 atoms): 15 to 73 s each on 16 vCPUs (AMD EPYC).", "rev-vdW-DF2 points that relax a cluster, with the search for lower states (first steps chosen on PET-OMat-S v1.0.0, corrected to them), in the DFT code (49 atoms): 755 s on 16 vCPUs (Intel Xeon).", "r²SCAN+rVV10 single point of a clean slab, with the search for lower states, in the DFT code (48 atoms): 196 s on 16 vCPUs (AMD EPYC).", "r²SCAN+rVV10 states of a free atom in the DFT code (1 atoms): 222 s on 8 vCPUs (AMD EPYC).", "r²SCAN+rVV10 relaxation of a bulk metal in the DFT code (1 atoms): 7 s on 8 vCPUs (AMD EPYC).", "r²SCAN+rVV10 single point of a clean slab, for its band edges, in the DFT code (48 atoms): 8 s on one H100.", "PBEsol single point of a clean slab, with the search for lower states, in the DFT code (48 atoms): 48 s on 16 vCPUs (AMD EPYC).", "PBEsol states of a free atom in the DFT code (1 atoms): 65 s on 8 vCPUs (AMD EPYC).", "PBEsol relaxation of a bulk metal in the DFT code (1 atoms): 5 s on 8 vCPUs (AMD EPYC).", "rev-vdW-DF2 single point of a clean slab, with the search for lower states, in the DFT code (48 atoms): 58 s on 16 vCPUs (AMD EPYC).", "rev-vdW-DF2 states of a free atom in the DFT code (1 atoms): 147 s on 8 vCPUs (AMD EPYC).", "rev-vdW-DF2 relaxation of a bulk metal in the DFT code (1 atoms): 6 s on 8 vCPUs (AMD EPYC).", "HSE06+D3(BJ) single point of a clean slab, with the search for lower states, in the DFT code (48 atoms): 37 s on one H200.", "HSE06+D3(BJ) states of a free atom in the DFT code (1 atoms): 56 s on 8 vCPUs (AMD EPYC).", "HSE06+D3(BJ) single point of a clean slab, for its band edges, in the DFT code (48 atoms): 8 s on one H200."]}